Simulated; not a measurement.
{"formula": "Fr2AgPbF6", "space_group": "Fm-3m", "property": "magnetic ground state among collinear orders", "method": {"name": "r²SCAN", "program": "dft", "known_error": "On oxides and halides that come out as metals without a U in our tests, it told rightly whether a magnet has a net moment or is an antiferromagnet in 25 of 44, and gave moments to 32 of 38 that have no magnetic order."}, "notes": ["The values leave out spin–orbit coupling.", "Nearly all the compounds of Fr from which the hull is built are copies of like elements' compounds, so a missing competing phase is likelier than usual."], "caution": "Some of these results are doubtful; see the notes after them.", "structure": {"cell": {"a": 9.279}, "sites": [["Fr", "8c", 0.25, 0.25, 0.25], ["Ag", "4a", 0, 0, 0], ["Pb", "4b", 0.5, 0.5, 0.5], ["F", "24e", 0.25, 0, 0]], "relaxed_in": "r²SCAN", "starting_structure": "a guess, made by putting other elements into another crystal's structure, with its cell estimated from like compounds, by learned potentials and a fit to DFT's volumes"}, "values": {"magnetic_order": "none", "kind_of_order_is_decided_in_this_method": true, "net_moment_μB_per_formula_unit": 0.0}, "ground_state": {"method": "r²SCAN", "program": "dft", "energy_above_hull_meV_per_atom": 6}, "notes_on_the_results": {"notes": ["No lower state came from starting with parallel or opposed spins.", "In our runs, under 1% of the halogen-rich crystals that began from a measured structure were metals without moments. So the real crystal may distort, split its valences or take moments, and have a gap, though HSE06 seldom opened one in such a metal's own structure."]}}